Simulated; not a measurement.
{"formula": "AgBi4F13", "space_group": "I-4", "property": "effective masses", "method": {"name": "r²SCAN without spin–orbit coupling or phonons, as the bare bands' conductivity masses, averaged over each edge's carriers at 300 K", "program": "The DFT code and BoltzTraP2 26.3.1"}, "notes": ["A carrier's mass is the harmonic mean over directions.", "The distance to the next band is the least at one k-point, among the states within 0.1 eV of the edge.", "A density-of-states mass gives the effective density of states at 300 K, and can lie under the conductivity mass where a band isn't parabolic.", "Spin–orbit coupling on its heavy atoms can change the masses markedly.", "Values are capped at 50 mₑ. A heavier mass is only rough, and the interpolation's noise can make it far too light.", "Coordinates of k are in the reciprocal axes of the conventional cell.", "The remaining notes are on the crystal's structure and ground state.", "r²SCAN puts Cu's and Ag's filled d levels too high, so such a compound's gap is typically 1 to 2 eV too narrow, and can close.", "With spin–orbit coupling a gap in r²SCAN is usually too narrow, so it needn't be nearer the real one than the gap without."], "caution": "Some of these results are doubtful; see the notes after them.", "structure": {"cell": {"a": 9.093, "c": 6.043}, "sites": [["Ag", "2a", 0, 0, 0], ["Bi", "8g", 0.0618, 0.2976, 0.5095], ["F", "2c", 0, 0.5, 0.25], ["F", "8g", 0.0665, 0.3588, 0.8935], ["F", "8g", 0.0834, 0.8588, 0.6871], ["F", "8g", 0.1204, 0.7704, 0.2765]], "relaxed_in": "r²SCAN", "starting_structure": "a guess, made by putting other elements into another crystal's structure, and relaxing or resizing it with learned potentials"}, "values": {"electron_mass_mₑ": 3.6, "electron_masses_by_direction_mₑ": {"in the ab plane": 5.9, "along c": 2.0}, "electron_density_of_states_mass_mₑ": 9.5, "effective_density_of_conduction_states_at_300_K_per_cm3": 7.3e+20, "conduction_bottom_at": "near k = (0.04, 0.04, 0.63)", "distance_to_the_next_conduction_band_eV": 0.35, "hole_mass_mₑ": 44, "hole_masses_by_direction_mₑ": {"in the ab plane": "over 50", "along c": 16}, "hole_density_of_states_mass_mₑ": 36, "effective_density_of_valence_states_at_300_K_per_cm3": 5.5e+21, "valence_top_at": "zone-boundary point k = (0.5, 0.5, 0)", "distance_to_the_next_valence_band_eV": 0.0}, "ground_state": {"method": "r²SCAN", "program": "dft", "energy_above_hull_meV_per_atom": 0, "magnetic_order": "none"}, "notes_on_the_results": {"notes": ["Holes, whose edge lies at the zone-boundary point k = (0.5, 0.5, 0): 310 mₑ in the ab plane and 16.3 along c, with a harmonic mean of 44.2. Their density-of-states mass, with all bands and valleys, is 36.5 mₑ. At the edge's own wavevector, the next band lies 0.02 eV lower. Among the states within 0.1 eV of the edge, that vertical distance falls to zero."], "on_the_method": {"known_error": "We have no test on bands as narrow as its electrons' and holes', whose masses depend strongly on the functional, and whose real carriers often hop as small polarons."}}, "run_times": {"this_property": ["r²SCAN single point with band energies, 2 runs (18 atoms, 45 k-points): 17 s (bands at 2 k-points) and 26 s (bands at 42 k-points) on 4 vCPUs (AMD EPYC).", "r²SCAN single point with band energies, 4 runs (18 atoms, 45 k-points): from 27 s (bands at 271 k-points) to 40 s (bands at 320 k-points) on 16 vCPUs (AMD EPYC), summing to 2.1 min.", "BoltzTraP2, band interpolation and Boltzmann transport (18 atoms, 6 bands, 538 irreducible k-points): 6 s on 4 vCPUs (AMD EPYC).", "Together these used 38 vCPU-minutes."]}}